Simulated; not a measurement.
{"formula": "SrPd(SeO3)2", "space_group": "C2/c", "property": "elastic stiffness", "method": {"name": "r²SCAN, from the stresses under strains of about 1% with the atoms relaxed, at 0 K", "program": "dft", "known_error": "In our tests of r²SCAN on semiconductors and insulators without moments, the bulk modulus was typically 6% from the measured one (167 crystals), and the shear modulus 4%, mostly too high (57)."}, "notes": ["The constants are the independent ones, in Voigt's notation, with x along a and y in the plane of a and b.", "The first three moduli are a polycrystal's, as Hill's means of Reuss's and Voigt's bounds, and they give the sound speeds and the Debye temperature. The hydrostatic bulk modulus is a single crystal's, in the limit of zero pressure. The minimum conductivity is Cahill's estimate of what vibrations alone would carry in the same solid fully disordered, at high temperature, and isn't the crystal's.", "An elastically stable crystal can still have unstable vibrations.", "The remaining notes are on the crystal's structure and ground state.", "In our tests on compounds of Rh, Ir, Pd, Pt or Au with oxygen or a halogen, the gap in r²SCAN was typically 30 to 50% narrower than HSE06's, which may itself be too wide."], "caution": "Some of these results are doubtful; see the notes after them.", "values": {"bulk_modulus_GPa": 49.1, "shear_modulus_GPa": 18.4, "young_modulus_GPa": 49.0, "poisson_ratio": 0.33, "elastically_stable": true, "elastic_constants_GPa": {"C11": 52.6, "C12": 31.2, "C13": 40.0, "C22": 101, "C23": 47.0, "C33": 86.4, "C44": 44.9, "C55": 19.9, "C66": 9.6, "C15": 3.3, "C25": 9.3, "C35": 12.8, "C46": 11.8}, "density_g_per_cm3": 4.68, "hydrostatic_bulk_modulus_GPa": 45.2, "bulk_modulus_bounds_GPa": [45.2, 52.9], "shear_modulus_bounds_GPa": [13.8, 23.0], "universal_anisotropy_index": 3.5, "bulk_over_shear_modulus": 2.67, "young_moduli_along_x_y_z_GPa": [32.4, 72.4, 45.9], "linear_compressibilities_along_x_y_z_per_TPa": [14.0, 4.5, 3.65], "longitudinal_sound_speed_km_per_s": 3.97, "transverse_sound_speed_km_per_s": 1.98, "mean_sound_speed_km_per_s": 2.22, "debye_temperature_K": 263, "minimum_lattice_thermal_conductivity_W_per_m_K": 0.7}, "structure": {"cell": {"a": 8.161, "b": 5.187, "c": 15.038, "beta": 91.53}, "sites": [["Sr", "4e", 0, 0.0587, 0.25], ["Pd", "4a", 0, 0, 0], ["Se", "8f", 0.1423, 0.4924, 0.0946], ["O", "8f", 0.0484, 0.2122, 0.6099], ["O", "8f", 0.0325, 0.2977, 0.4147], ["O", "8f", 0.2005, 0.4278, 0.1993]], "relaxed_in": "r²SCAN", "starting_structure": "a guess, made by putting other elements into another crystal's structure, and relaxing or resizing it with learned potentials"}, "ground_state": {"method": "r²SCAN", "program": "dft", "energy_above_hull_meV_per_atom": 0, "magnetic_order": "none"}, "notes_on_the_results": {"notes": ["The crystal is so anisotropic that its polycrystal's shear modulus, and what follows from that, is only a rough guide."]}, "run_times": {"this_property": ["r²SCAN relaxation in a fixed cell for the elastic constants, 9 runs (20 atoms, 60 k-points): from 14 s (2 steps) to 29 s (7 steps) on 16 vCPUs (AMD EPYC), summing to 3.1 min."]}}